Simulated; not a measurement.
{"material": "P4/nmm BiOF(001) on F-43m CdSe(100)", "family": "junctions of semiconductors and insulators", "design": {"substrate": "CdSe F-43m", "film": "BiOF", "fit": 1}, "method": "One abrupt interface between two stoichiometric slabs in vacuum, at 0 K, with the film strained to the substrate. Indices are on the axes of each space group's standard setting. Each crystal was relaxed beforehand in r²SCAN+rVV10 in VASP. The learned potential PET-MAD ranked its faces and endings, and with D3 chose the arrangement, and but for magnetic metals and some other magnets set the film's thinning and inner displacements and each slab's far face, which DFT holds as they are. r²SCAN+rVV10 in our DFT code (PAW, 480 eV, dipole correction) relaxed up to 6 Å on each side of the interface, and the same atoms of each slab alone, for up to three pairs of endings. The values are those of the pair with the highest work of separation less the cost of its two cuts, which is the potential's less what the bare slabs gain in DFT. Band edges are those of the unstrained bulk crystals in HSE06, plus any spin–orbit shift, lined up by the atoms' potentials in each slab's middle, and followed to the interface along any field there. The spin–orbit shifts of BiOF are HSE06's own, on that build. They're how far the whole zone's edges move, against the mean potential, when the coupling is turned on. The spin–orbit shifts of CdSe are from r²SCAN in VASP.", "check_against_measurements": {"summary": "The valence offsets were compared with published measurements on 103 pairs, whatever face was measured, and the conduction offsets on 40, many of them derived from measured gaps. They were 0.91 and 0.93 eV off (root mean square). Half of the valence offsets were within 0.38 eV, but 19 missed by over 1 eV, and the worst by 3.9 eV. Sorted afterwards, those with a face that is said to be made neutral by a partly filled plane, or with a warning of a field, did no better than predicting no change, and those with a gap of over 6 eV were about 1.2 eV off. The work and the dipole are unchecked. About a fifth of the library was added after this comparison: most of its magnets, ordered alloys and semimetals, every crystal of over 24 atoms, and those with Pr, Nd or a noble gas.", "properties": {"valence offset": {"bar": "missed, with a mean error in a change of 0.92 eV, against a bar of 0.35 and 1.76 for predicting no change", "least_change_taken_as_resolved": "0.95 eV"}, "conduction offset": {"bar": "missed, with a mean error in a change of 0.70 eV, against a bar of 0.35 and 1.42 for predicting no change", "least_change_taken_as_resolved": "0.95 eV"}}}, "known_limit": "Our DFT code often warns that a k-mesh, which is shifted off Γ, lacks the crystal's symmetry. For 107 bulk crystals with that warning, the HSE06 gaps were within 0.1 eV of VASP's. Its effect on the slabs is untested.", "warnings": ["Nothing tests how far the two crystals would react in time, or whether this interface could be grown. Other faces, endings or oxygen contents can give very different values."], "caution": "Some of these results are doubtful; see the notes after them.", "substrate": {"formula": "CdSe", "space_group": "F-43m", "lattice_lengths_A": [6.111, 6.111, 6.111], "face": "(100)", "cells_in_the_ending": 2, "outer_planes_before_relaxing": "Cd, Se₂ at 1.5 Å", "on_the_relaxed_bare_face": "each element's outermost atom lies at a depth of 0.0 Å for Cd and 0.1 Å for Se", "hse06_gap_eV": 1.39, "r2scan_rvv10_gap_without_spin_orbit_coupling_eV": 1.01, "spin_orbit_coupling_included": true, "bare_ionisation_energy_eV": 5.83, "bare_electron_affinity_eV": 4.44}, "film": {"formula": "BiOF", "space_group": "P4/nmm", "lattice_lengths_A": [3.729, 3.729, 6.179], "face": "(001)", "cells_in_the_ending": 1, "outer_planes_before_relaxing": "F, Bi at 0.8 Å, O₂ at 2.1 Å", "on_the_relaxed_bare_face": "each element's outermost atom lies at a depth of 0.0 Å for F, 0.8 Å for Bi and 2.1 Å for O", "note": "The lattice lengths are the unstrained crystal's, and the bare levels the strained film's.", "hse06_gap_eV": 4.09, "r2scan_rvv10_gap_without_spin_orbit_coupling_eV": 3.78, "spin_orbit_coupling_included": true, "bare_ionisation_energy_eV": 7.5, "bare_electron_affinity_eV": 3.41}, "fit": "5 cells of BiOF(001) on 4 of CdSe(100), with [120] along [01-1], in 74.7 Å² and 154 atoms; the film is strained by +3.6% and +3.6% in the plane and −3.4% along its normal", "values": {"valence_offset_eV": -2.28, "conduction_offset_eV": 0.41, "work_of_separation_J_per_m2": 0.45, "shortest_distance_across_A": 2.35, "interface_dipole_eV": -0.62, "alignment": "straddling (type I), with the lower conduction edge in CdSe and the higher valence edge in CdSe"}, "standard_errors": {}, "definitions": {"valence_offset_eV": "The film's valence edge less the substrate's.", "conduction_offset_eV": "The film's conduction edge less the substrate's.", "work_of_separation_J_per_m2": "The energy to part the interface into two relaxed slabs, with the film still strained.", "shortest_distance_across_A": "The shortest distance between an atom of the substrate and one of the film.", "interface_dipole_eV": "How far joining raises the film's levels against the substrate's, from where a common vacuum level puts them."}, "search": ["the learned potential PET-MAD, with D3's dispersion, relaxed 32 placings of 2 pairs of endings, and has a work of separation of 0.47 J/m² for this one", "CdSe(100) is made neutral by a partly filled outer plane, and ends, before relaxing and in 2 cells of its face, in Cd, Se₂ at 1.5 Å", "BiOF ends, before relaxing and in one cell of its face, in F, Bi at 0.8 Å, O₂ at 2.1 Å"], "other_endings": null, "bonding": "shortest distance across 2.35 Å (F–Cd, the film's atom first); contacts within 1.17 times their covalent radii and 0.7 Å of both atoms' shortest: none", "structure": {"cell_A": [[0.0, 8.642, 0.0], [-8.642, 0.0, 0.0], [0.0, 0.0, 53.76]], "symbols": "Cd Se Se Cd Cd Se Se Cd Cd Se Se Cd Cd Se Se Cd Cd Se Se Cd Cd Se Se Cd Cd Se Se Cd Cd Se Se Cd Cd Se Se Cd Cd Se Se Cd Cd Se Se Cd Cd Se Se Cd Cd Se Se Cd Cd Se Se Cd Cd Se Se Cd Cd Se Se Cd F Bi O O Bi F F Bi O O Bi F F Bi O O Bi F F Bi O O Bi F F Bi O O Bi F F Bi O O Bi F F Bi O O Bi F F Bi O O Bi F F Bi O O Bi F F Bi O O Bi F F Bi O O Bi F F Bi O O Bi F F Bi O O Bi F F Bi O O Bi F F Bi O O Bi F", "substrate_atoms": 64, "positions_from_the_learned_potential_A": [[-0.01, 8.64, 6.75], [-6.77, 4.32, 6.87], [-1.88, 4.32, 6.87], [-2.16, 6.48, 8.43], [-2.17, 2.16, 8.43], [-0.0, 2.15, 9.98], [-0.01, 6.5, 9.98], [-4.32, 4.32, 11.49], [-8.64, 4.32, 11.49], [-6.48, 4.32, 13.02], [-2.16, 4.32, 13.02], [-6.48, 2.16, 14.55], [-2.16, 2.16, 14.55], [-0.0, 2.16, 16.08], [0.0, 6.48, 16.08], [-0.0, 0.0, 17.6], [0.0, 4.32, 17.6], [-6.48, 4.32, 19.13], [-2.16, 4.32, 19.13], [-2.16, 6.48, 20.66], [-2.16, 2.16, 20.66], [0.0, 2.16, 22.19], [0.0, 6.48, 22.19], [-0.0, 0.0, 23.72], [0.0, 4.32, 23.72], [-6.5, 4.31, 25.22], [-2.15, 4.39, 25.22], [-6.62, 2.11, 26.72], [-6.34, 6.41, 26.85], [-0.13, 1.65, 28.25], [-8.5, 6.59, 28.34], [-0.05, 4.11, 28.68], [-4.33, 4.31, 6.75], [-2.45, 8.64, 6.87], [-6.21, 8.64, 6.87], [-6.49, 2.16, 8.43], [-6.49, 6.48, 8.43], [-4.33, 6.47, 9.98], [-4.33, 2.17, 9.98], [-8.64, 8.64, 11.49], [-4.32, 8.64, 11.49], [-2.16, 0.0, 13.02], [-6.48, 8.64, 13.02], [-2.16, 6.48, 14.55], [-6.48, 6.48, 14.55], [-4.32, 6.48, 16.08], [-4.32, 2.16, 16.08], [-4.32, 4.32, 17.6], [-4.32, 0.0, 17.6], [-2.16, 0.0, 19.13], [-6.48, 0.0, 19.13], [-6.48, 2.16, 20.66], [-6.48, 6.48, 20.66], [-4.32, 6.48, 22.19], [-4.32, 2.16, 22.19], [-4.32, 4.32, 23.72], [-4.32, 0.0, 23.72], [-2.18, 0.02, 25.23], [-6.46, 8.56, 25.24], [-2.02, 6.53, 26.81], [-2.24, 2.23, 26.73], [-4.15, 6.4, 28.4], [-4.47, 2.68, 28.2], [-4.21, 0.24, 28.52], [-2.74, 7.42, 47.01], [-5.94, 6.38, 46.15], [-4.84, 8.19, 44.87], [-3.97, 5.59, 44.88], [-3.24, 7.28, 43.63], [-5.42, 6.52, 42.73], [-3.05, 7.34, 40.99], [-5.67, 6.46, 40.13], [-4.8, 8.19, 38.89], [-3.93, 5.6, 38.89], [-3.08, 7.33, 37.64], [-5.65, 6.47, 36.78], [-3.29, 7.03, 35.05], [-5.49, 6.51, 34.13], [-4.81, 8.24, 32.87], [-3.93, 5.59, 32.85], [-2.85, 7.48, 31.69], [-6.1, 6.58, 30.92], [-4.47, 3.96, 47.01], [-7.66, 2.93, 46.15], [-6.57, 4.73, 44.87], [-5.7, 2.13, 44.88], [-4.97, 3.83, 43.63], [-7.15, 3.06, 42.73], [-4.78, 3.88, 40.99], [-7.4, 3.0, 40.13], [-6.53, 4.74, 38.89], [-5.66, 2.14, 38.89], [-4.8, 3.87, 37.64], [-7.37, 3.01, 36.78], [-4.75, 3.7, 34.97], [-7.52, 3.09, 34.21], [-6.51, 4.79, 32.93], [-5.65, 2.18, 32.64], [-4.93, 4.0, 31.57], [-7.23, 3.78, 30.55], [-7.93, 5.69, 47.01], [-2.48, 4.66, 46.15], [-1.38, 6.46, 44.87], [-0.51, 3.86, 44.88], [-8.43, 5.56, 43.63], [-1.96, 4.79, 42.73], [-8.24, 5.61, 40.99], [-2.21, 4.73, 40.13], [-1.34, 6.46, 38.89], [-0.48, 3.87, 38.89], [-8.26, 5.6, 37.64], [-2.19, 4.74, 36.78], [-8.38, 5.16, 35.07], [-2.2, 4.76, 34.13], [-1.34, 6.49, 33.09], [-0.49, 3.85, 32.87], [-8.15, 5.71, 31.65], [-1.61, 4.3, 30.46], [-1.01, 2.23, 47.01], [-4.21, 1.2, 46.15], [-3.11, 3.0, 44.87], [-2.24, 0.4, 44.88], [-1.51, 2.1, 43.63], [-3.69, 1.33, 42.73], [-1.32, 2.15, 40.99], [-3.94, 1.27, 40.13], [-3.07, 3.01, 38.89], [-2.2, 0.42, 38.89], [-1.35, 2.14, 37.64], [-3.92, 1.29, 36.78], [-0.97, 2.19, 35.04], [-4.12, 1.46, 34.09], [-3.09, 3.05, 32.72], [-2.22, 0.46, 33.03], [-1.39, 2.23, 31.59], [-3.44, 0.85, 30.65], [-6.2, 0.51, 47.01], [-0.75, 8.11, 46.15], [-8.29, 1.28, 44.87], [-7.43, 7.32, 44.88], [-6.7, 0.37, 43.63], [-0.24, 8.25, 42.73], [-6.51, 0.43, 40.99], [-0.49, 8.19, 40.13], [-8.26, 1.28, 38.89], [-7.39, 7.33, 38.89], [-6.53, 0.41, 37.64], [-0.46, 8.2, 36.78], [-6.29, 0.73, 34.99], [-0.48, 8.34, 34.15], [-8.21, 1.3, 32.86], [-7.38, 7.42, 33.04], [-6.58, 0.32, 31.69], [-0.68, 8.1, 31.06]], "relaxed_positions_A": [[-0.01, 8.64, 6.75], [-6.77, 4.32, 6.87], [-1.88, 4.32, 6.87], [-2.16, 6.48, 8.43], [-2.17, 2.16, 8.43], [-0.0, 2.15, 9.98], [-0.01, 6.5, 9.98], [-4.32, 4.32, 11.49], [-8.64, 4.32, 11.49], [-6.48, 4.32, 13.02], [-2.16, 4.32, 13.02], [-6.48, 2.16, 14.55], [-2.16, 2.16, 14.55], [0.0, 2.16, 16.08], [0.0, 6.48, 16.08], [0.0, 0.0, 17.6], [0.0, 4.32, 17.6], [-6.48, 4.32, 19.13], [-2.16, 4.32, 19.13], [-2.16, 6.48, 20.66], [-2.16, 2.16, 20.66], [0.0, 2.16, 22.19], [0.0, 6.48, 22.19], [0.0, 0.0, 23.72], [0.0, 4.32, 23.72], [-6.5, 4.32, 25.22], [-2.14, 4.39, 25.23], [-6.62, 2.12, 26.71], [-6.35, 6.42, 26.84], [-0.12, 1.66, 28.27], [-8.51, 6.6, 28.35], [-0.05, 4.12, 28.7], [-4.33, 4.31, 6.75], [-2.45, 8.64, 6.87], [-6.21, 8.64, 6.87], [-6.49, 2.16, 8.43], [-6.49, 6.48, 8.43], [-4.33, 6.47, 9.98], [-4.33, 2.17, 9.98], [-8.64, 8.64, 11.49], [-4.32, 8.64, 11.49], [-2.16, 0.0, 13.02], [-6.48, 8.64, 13.02], [-2.16, 6.48, 14.55], [-6.48, 6.48, 14.55], [-4.32, 6.48, 16.08], [-4.32, 2.16, 16.08], [-4.32, 4.32, 17.6], [-4.32, 0.0, 17.6], [-2.16, 0.0, 19.13], [-6.48, 0.0, 19.13], [-6.48, 2.16, 20.66], [-6.48, 6.48, 20.66], [-4.32, 6.48, 22.19], [-4.32, 2.16, 22.19], [-4.32, 4.32, 23.72], [-4.32, 0.0, 23.72], [-2.18, 0.02, 25.24], [-6.46, 8.57, 25.24], [-2.03, 6.52, 26.81], [-2.23, 2.23, 26.72], [-4.16, 6.39, 28.4], [-4.46, 2.69, 28.2], [-4.21, 0.24, 28.53], [-2.74, 7.42, 47.01], [-5.93, 6.38, 46.15], [-4.83, 8.19, 44.88], [-3.97, 5.59, 44.88], [-3.23, 7.28, 43.64], [-5.42, 6.52, 42.73], [-3.04, 7.34, 41.0], [-5.66, 6.45, 40.13], [-4.79, 8.19, 38.89], [-3.93, 5.6, 38.89], [-3.07, 7.32, 37.65], [-5.64, 6.47, 36.79], [-3.31, 7.11, 35.06], [-5.49, 6.53, 34.15], [-4.81, 8.25, 32.86], [-3.94, 5.59, 32.87], [-2.85, 7.47, 31.69], [-6.09, 6.51, 30.94], [-4.47, 3.96, 47.01], [-7.66, 2.92, 46.15], [-6.56, 4.73, 44.88], [-5.69, 2.13, 44.88], [-4.96, 3.82, 43.64], [-7.14, 3.06, 42.73], [-4.77, 3.88, 41.0], [-7.39, 3.0, 40.13], [-6.52, 4.73, 38.89], [-5.66, 2.14, 38.89], [-4.8, 3.87, 37.65], [-7.37, 3.01, 36.79], [-4.75, 3.71, 34.98], [-7.5, 3.09, 34.21], [-6.52, 4.79, 32.96], [-5.65, 2.18, 32.67], [-4.94, 4.02, 31.59], [-7.26, 3.73, 30.6], [-7.92, 5.69, 47.01], [-2.47, 4.65, 46.15], [-1.37, 6.46, 44.88], [-0.51, 3.86, 44.88], [-8.42, 5.55, 43.64], [-1.96, 4.79, 42.73], [-8.23, 5.61, 41.0], [-2.21, 4.73, 40.13], [-1.34, 6.46, 38.89], [-0.47, 3.87, 38.89], [-8.26, 5.6, 37.65], [-2.18, 4.74, 36.79], [-8.36, 5.19, 35.08], [-2.2, 4.75, 34.13], [-1.35, 6.49, 33.09], [-0.49, 3.85, 32.89], [-8.16, 5.7, 31.67], [-1.62, 4.33, 30.5], [-1.01, 2.23, 47.01], [-4.2, 1.19, 46.15], [-3.1, 3.0, 44.88], [-2.24, 0.4, 44.88], [-1.51, 2.1, 43.64], [-3.69, 1.33, 42.73], [-1.32, 2.15, 41.0], [-3.94, 1.27, 40.13], [-3.06, 3.0, 38.89], [-2.2, 0.41, 38.89], [-1.34, 2.14, 37.65], [-3.91, 1.28, 36.79], [-1.02, 2.17, 35.04], [-4.1, 1.44, 34.09], [-3.09, 3.05, 32.74], [-2.22, 0.45, 33.02], [-1.39, 2.24, 31.6], [-3.43, 0.85, 30.67], [-6.19, 0.5, 47.01], [-0.75, 8.11, 46.15], [-8.29, 1.27, 44.88], [-7.42, 7.31, 44.88], [-6.69, 0.37, 43.64], [-0.23, 8.24, 42.73], [-6.5, 0.42, 41.0], [-0.48, 8.18, 40.13], [-8.25, 1.28, 38.89], [-7.38, 7.33, 38.89], [-6.53, 0.41, 37.65], [-0.45, 8.2, 36.79], [-6.29, 0.64, 35.0], [-0.48, 8.34, 34.16], [-8.21, 1.3, 32.87], [-7.38, 7.42, 33.04], [-6.59, 0.33, 31.7], [-0.68, 8.1, 31.08]], "largest_force_eV_per_A": 0.042}, "notes_on_the_results": {"warnings": ["CdSe's bare levels, and so the dipole, are those of its partly filled plane, and may be far from a real surface's. So may the line-up, where the crystals hardly bond.", "In the slab of BiOF, the elements' potentials have shifted from the bulk's by amounts that differ by 0.27 eV, and their mean places its edges.", "The joined cell has rearranged, moving an atom of Cd in CdSe by 1.3 Å, and another search could end elsewhere.", "Alone, the slab of CdSe has rearranged, moving an atom of Cd by 1.4 Å, much as in the joined cell. Its bare levels are that slab's, and the work is measured against it.", "The comparison with measurements had no search of the whole zone, and took every spin–orbit shift from r²SCAN, so it doesn't test how the edges of BiOF are found here."], "why_null": "Values of other_endings that aren't known to be sound are left out."}, "run_times": ["structure search with the learned potential PET-MAD and D3 (154 atoms): 560 s on 16 vCPUs (AMD EPYC).", "r²SCAN+rVV10 potentials and edges of a bulk crystal in our DFT code, 2 runs (2 to 6 atoms): 4 to 6 s each on 16 vCPUs (AMD EPYC, Intel Xeon).", "HSE06 band edges of a bulk crystal in our DFT code, 2 runs (2 to 6 atoms): 6 to 11 s each on 16 vCPUs (AMD EPYC, Intel Xeon).", "r²SCAN+rVV10 relaxation of a slab in our DFT code, 5 runs (64 to 154 atoms): 78 to 316 s each on 16 vCPUs (AMD EPYC, Intel Xeon).", "r²SCAN+rVV10 single point of a slab in our DFT code, 2 runs (154 atoms): 520 to 542 s each on 60 vCPUs (AMD EPYC, Intel Xeon).", "r²SCAN+rVV10 single point of a slab in our DFT code, 3 runs (64 to 90 atoms): 87 to 269 s each on 16 vCPUs (AMD EPYC, Intel Xeon).", "HSE06 band edges of CdSe, at listed points and over the zone, in our DFT code (2 atoms): 10 s on 16 vCPUs (AMD EPYC).", "HSE06 band edges of BiOF, at listed points and over the zone, in our DFT code (6 atoms): 12 s on 16 vCPUs (AMD EPYC).", "HSE06 band edges of BiOF over the zone, without and with spin–orbit coupling, each started from r²SCAN, in our DFT code (6 atoms): 38 s on 16 vCPUs (Intel Xeon)."]}